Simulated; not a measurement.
{"material": "I4/mcm W₅Si₃(100) on Pbca HfO₂(001)", "family": "metals on semiconductors and insulators", "design": {"substrate": "HfO2 Pbca", "film": "W5Si3", "fit": 1}, "method": "One abrupt interface between two stoichiometric slabs in vacuum, at 0 K, with the film strained to the substrate. Indices are on the axes of each space group's standard setting. Each crystal was relaxed beforehand in r²SCAN+rVV10 in VASP. The learned potential PET-MAD ranked its faces and endings, and with D3 chose the arrangement, and but for magnetic metals and some other magnets set the film's thinning and inner displacements and each slab's far face, which DFT holds as they are. r²SCAN+rVV10 in our DFT code (PAW, 480 eV, dipole correction) relaxed up to 6 Å on each side of the interface, and the same atoms of each slab alone, for up to three pairs of endings. The values are those of the pair with the highest work of separation less the cost of its two cuts, which is the potential's less what the bare slabs gain in DFT. Band edges are those of the unstrained bulk crystals in HSE06, plus any spin–orbit shift from r²SCAN in VASP, lined up by the atoms' potentials in each slab's middle, and followed to the interface along any field there.", "check_against_measurements": {"summary": "The barriers were compared with published measurements on 249 pairs, whatever face was measured and with a pair's two barriers related by its measured gap, and were 0.45 eV off for electrons and 0.53 for holes (root mean square), with the largest misses on wide gaps. Their differences between two substrates under one metal beat predicting none, though for electrons only narrowly without the gaps of over 5 eV, but those between two metals on one substrate didn't: they were 0.44 eV off against 0.38, though 70% of those measured at 0.2 eV or more had the right sign. The works were compared with those of 62 pairs, mostly from liquid drops on ceramics or glass and then raised by 28% (the median by which the solid metals' calculated surface energies exceed their liquids' measured surface tensions), and were 0.76 J/m² too high on average, most of all on nitrides, SiC and diamond, and their differences were worse than predicting none (1.04 against 0.54 J/m²). The dipole is unchecked. Where two metals' barriers were calculated to differ by 0.65 eV or more, the measured difference was typically a third of that, so a ranking of metals is the calculation's, and may not hold in real contacts. The 25 electron barriers that were calculated at 0.6 eV or less, with 1.5 eV or more for holes, were 0.5 eV too low on average. About a fifth of the library was added after this comparison: most of its magnets, ordered alloys and semimetals, every crystal of over 24 atoms, and those with Pr, Nd or a noble gas. Eleven electron barriers with those metals, seven of them Cr's, were then 0.77 eV off, or 0.43 without Cr on BN, which was 2.2 eV too low. Three more were stopped unfinished.", "properties": {"electron barrier": {"bar": "missed, with an error in a change of substrate of 0.63 eV, against a bar of 0.40 and 1.31 for predicting no change", "least_change_taken_as_resolved": "0.65 eV"}, "hole barrier": {"bar": "missed, with an error in a change of substrate of 0.80 eV, against a bar of 0.40 and 1.71 for predicting no change", "least_change_taken_as_resolved": "0.8 eV"}}, "failed": {"a barrier's change between two metals on one substrate": "an error of 0.44 eV, against a bar of 0.40 and 0.38 for predicting no change", "work of separation": "an error in a change of 1.04 J/m², against a bar of 0.45 and 0.54 for predicting no change"}}, "known_limit": "Against measurements of liquid metals on crystals with a gap, this method's works of separation did worse than predicting no change. They are those of ideal, clean faces, and can be many times the measured ones, above all on diamond, SiC and nitrides.", "warnings": ["Nothing tests how far the two crystals would react in time, or whether this interface could be grown. Other faces, endings or oxygen contents can give very different values."], "caution": "Some of these results are doubtful; see the notes after them.", "substrate": {"formula": "HfO2", "space_group": "Pbca", "lattice_lengths_A": [5.037, 9.968, 5.214], "face": "(001)", "cells_in_the_ending": 1, "outer_planes_before_relaxing": "O₂, O₂ at 0.6 Å, Hf₂ at 1.1 Å, Hf₂ at 1.4 Å (the cut goes through a plane of O₄, and leaves it partly filled, with O₂)", "on_the_relaxed_bare_face": "each element's outermost atom lies at a depth of 0.0 Å for O and 1.0 Å for Hf", "hse06_gap_eV": 6.01, "r2scan_rvv10_gap_without_spin_orbit_coupling_eV": 4.88, "spin_orbit_coupling_included": true, "bare_ionisation_energy_eV": 9.21, "bare_electron_affinity_eV": 3.2}, "film": {"formula": "W5Si3", "space_group": "I4/mcm", "lattice_lengths_A": [9.595, 9.595, 4.925], "face": "(100)", "cells_in_the_ending": 1, "outer_planes_before_relaxing": "W₂, Si₂ at 1.0 Å, W₂ at 1.9 Å, W₂Si₂ at 2.7 Å", "on_the_relaxed_bare_face": "each element's outermost atom lies at a depth of 0.0 Å for W and 0.5 Å for Si", "note": "The lattice lengths are the unstrained crystal's, and the bare levels the strained film's.", "bare_work_function_eV": 4.38}, "fit": "1 cell of W₅Si₃(100) on 1 of HfO₂(001), with [001] along [100], in 50.2 Å² and 132 atoms; the film is strained by +3.9% and +2.3% in the plane and −1.8% along its normal", "values": {"electron_barrier_eV": 1.21, "hole_barrier_eV": 4.8, "work_of_separation_J_per_m2": 1.59, "shortest_distance_across_A": 2.07, "interface_dipole_eV": -0.03}, "standard_errors": {}, "definitions": {"electron_barrier_eV": "The substrate's conduction edge less the Fermi level.", "hole_barrier_eV": "The Fermi level less the substrate's valence edge.", "work_of_separation_J_per_m2": "The energy to part the interface into two relaxed slabs, with the film still strained.", "shortest_distance_across_A": "The shortest distance between an atom of the substrate and one of the film.", "interface_dipole_eV": "How far joining raises the film's levels against the substrate's, from where a common vacuum level puts them."}, "search": ["the learned potential PET-MAD, with D3's dispersion, relaxed 32 placings, and has a work of separation of 1.68 J/m² for this one", "HfO₂ ends, before relaxing and in one cell of its face, in O₂, O₂ at 0.6 Å, Hf₂ at 1.1 Å, Hf₂ at 1.4 Å (the cut goes through a plane of O₄, and leaves it partly filled, with O₂)", "W₅Si₃ ends, before relaxing and in one cell of its face, in W₂, Si₂ at 1.0 Å, W₂ at 1.9 Å, W₂Si₂ at 2.7 Å"], "other_endings": [], "bonding": "shortest distance across 2.07 Å (W–O, the film's atom first); contacts within 1.17 times their covalent radii and 0.7 Å of both atoms' shortest: W–O 6.0 per nm² at 2.07–2.15 Å, Si–Hf 2.0 per nm² at 3.28 Å", "structure": {"cell_A": [[5.037, 0.0, 0.0], [0.0, 9.968, 0.0], [0.0, 0.0, 48.0]], "symbols": "O O O O Hf Hf Hf Hf O O O O O O O O Hf Hf Hf Hf O O O O O O O O Hf Hf Hf Hf O O O O O O O O Hf Hf Hf Hf O O O O O O O O Hf Hf Hf Hf O O O O O O O O Hf Hf Hf Hf O O O O O O O O Hf Hf Hf Hf O O O O W W Si Si W W W W Si Si W W Si Si W W W W Si Si W W W W Si Si W W Si Si W W W W Si Si W W W W Si Si W W Si Si W W", "substrate_atoms": 84, "positions_from_the_learned_potential_A": [[2.62, 4.96, 7.35], [4.93, 9.94, 7.35], [2.21, 7.79, 7.61], [0.31, 2.81, 7.61], [3.79, 3.78, 8.37], [3.77, 8.76, 8.37], [1.55, 6.2, 8.55], [0.97, 1.21, 8.55], [2.9, 2.09, 8.96], [4.66, 7.07, 8.95], [2.6, 4.78, 9.85], [4.96, 9.77, 9.85], [0.09, 4.8, 9.67], [2.43, 9.78, 9.67], [0.43, 2.19, 10.31], [2.1, 7.17, 10.31], [3.87, 6.12, 10.82], [3.69, 1.14, 10.82], [1.3, 3.84, 11.21], [1.22, 8.82, 11.21], [4.45, 7.86, 11.7], [3.11, 2.87, 11.7], [0.05, 5.19, 12.25], [2.47, 0.21, 12.25], [2.57, 5.25, 12.42], [4.99, 0.27, 12.42], [1.86, 7.89, 13.0], [0.66, 2.9, 13.0], [3.81, 3.84, 13.46], [3.75, 8.82, 13.46], [1.23, 6.13, 13.83], [1.29, 1.15, 13.83], [3.18, 2.08, 14.29], [4.37, 7.07, 14.29], [2.51, 4.75, 14.89], [0.01, 9.73, 14.89], [5.02, 4.75, 15.01], [2.53, 9.73, 15.01], [0.66, 2.08, 15.61], [1.86, 7.07, 15.61], [3.75, 6.13, 16.07], [3.81, 1.15, 16.07], [1.29, 3.84, 16.44], [1.23, 8.82, 16.44], [4.37, 7.89, 16.9], [3.18, 2.9, 16.9], [0.01, 5.22, 17.5], [2.51, 0.23, 17.5], [2.53, 5.22, 17.62], [5.02, 0.23, 17.62], [1.86, 7.89, 18.22], [0.66, 2.9, 18.22], [3.81, 3.84, 18.68], [3.75, 8.82, 18.68], [1.23, 6.13, 19.04], [1.29, 1.15, 19.04], [3.18, 2.08, 19.51], [4.37, 7.07, 19.51], [2.47, 4.72, 20.13], [0.03, 9.72, 20.13], [5.0, 4.77, 20.29], [2.55, 9.75, 20.26], [0.62, 2.11, 20.87], [1.91, 7.1, 20.83], [3.74, 6.15, 21.27], [3.82, 1.14, 21.28], [1.22, 3.86, 21.67], [1.28, 8.85, 21.65], [4.52, 7.81, 22.18], [3.02, 2.81, 22.24], [4.97, 5.18, 22.86], [2.58, 0.19, 22.78], [2.47, 5.22, 22.7], [0.05, 0.22, 22.76], [2.06, 7.86, 23.53], [0.57, 2.98, 23.65], [3.61, 3.86, 23.93], [3.9, 8.71, 23.93], [1.27, 6.16, 24.19], [1.37, 1.23, 24.13], [3.14, 2.1, 24.84], [4.71, 7.17, 24.87], [2.49, 4.97, 25.19], [4.96, 0.11, 25.18], [1.1, 0.89, 40.65], [3.62, 9.57, 40.65], [3.62, 2.05, 40.05], [1.1, 8.41, 40.06], [3.62, 7.52, 39.02], [1.1, 2.92, 39.02], [2.36, 0.23, 38.32], [4.88, 0.23, 38.32], [2.36, 5.22, 38.64], [4.87, 5.22, 38.64], [3.62, 3.01, 37.73], [1.1, 7.43, 37.73], [3.62, 8.51, 36.75], [1.11, 1.92, 36.76], [3.62, 5.92, 36.34], [1.1, 4.52, 36.35], [1.1, 9.4, 35.79], [3.62, 1.04, 35.79], [1.1, 6.88, 35.28], [3.62, 3.56, 35.28], [1.11, 2.46, 34.38], [3.61, 7.98, 34.38], [4.88, 5.21, 33.69], [2.36, 5.22, 33.69], [4.88, 0.24, 33.69], [2.36, 0.23, 33.69], [1.1, 7.98, 33.0], [3.62, 2.45, 33.0], [1.11, 3.57, 32.11], [3.62, 6.86, 32.1], [1.09, 1.05, 31.6], [3.62, 9.39, 31.6], [3.62, 4.51, 31.04], [1.1, 5.92, 31.04], [3.66, 1.94, 30.63], [1.08, 8.51, 30.63], [3.63, 7.37, 29.65], [1.09, 3.05, 29.66], [2.36, 0.26, 29.17], [4.87, 0.23, 29.09], [2.36, 5.2, 28.73], [4.87, 5.2, 28.73], [3.61, 2.89, 28.35], [1.11, 7.51, 28.38], [3.52, 8.48, 27.44], [1.08, 2.0, 27.43], [1.19, 9.54, 26.71], [3.45, 0.92, 26.52]], "relaxed_positions_A": [[2.62, 4.96, 7.35], [4.93, 9.94, 7.35], [2.21, 7.79, 7.61], [0.31, 2.81, 7.61], [3.79, 3.78, 8.37], [3.77, 8.76, 8.37], [1.55, 6.2, 8.55], [0.97, 1.21, 8.55], [2.9, 2.09, 8.96], [4.66, 7.07, 8.95], [2.6, 4.78, 9.85], [4.96, 9.77, 9.85], [0.09, 4.8, 9.67], [2.43, 9.78, 9.67], [0.43, 2.19, 10.31], [2.1, 7.17, 10.31], [3.87, 6.12, 10.82], [3.69, 1.14, 10.82], [1.3, 3.84, 11.21], [1.22, 8.82, 11.21], [4.45, 7.86, 11.7], [3.11, 2.87, 11.7], [0.05, 5.19, 12.25], [2.47, 0.21, 12.25], [2.57, 5.25, 12.42], [4.99, 0.27, 12.42], [1.86, 7.89, 13.0], [0.66, 2.9, 13.0], [3.81, 3.84, 13.46], [3.75, 8.82, 13.46], [1.23, 6.13, 13.83], [1.29, 1.15, 13.83], [3.18, 2.08, 14.29], [4.37, 7.07, 14.29], [2.51, 4.75, 14.89], [0.01, 9.73, 14.89], [5.02, 4.75, 15.01], [2.53, 9.73, 15.01], [0.66, 2.08, 15.61], [1.86, 7.07, 15.61], [3.75, 6.13, 16.07], [3.81, 1.15, 16.07], [1.29, 3.84, 16.44], [1.23, 8.82, 16.44], [4.37, 7.89, 16.9], [3.18, 2.9, 16.9], [0.01, 5.22, 17.5], [2.51, 0.23, 17.5], [2.53, 5.22, 17.62], [5.02, 0.23, 17.62], [1.86, 7.89, 18.22], [0.66, 2.9, 18.22], [3.81, 3.84, 18.68], [3.75, 8.82, 18.68], [1.23, 6.13, 19.04], [1.29, 1.15, 19.04], [3.18, 2.08, 19.51], [4.37, 7.07, 19.51], [2.48, 4.72, 20.1], [0.03, 9.73, 20.09], [5.0, 4.76, 20.27], [2.55, 9.74, 20.24], [0.64, 2.1, 20.84], [1.88, 7.08, 20.81], [3.73, 6.13, 21.3], [3.82, 1.14, 21.3], [1.22, 3.86, 21.69], [1.26, 8.83, 21.64], [4.44, 7.86, 22.09], [3.07, 2.85, 22.19], [4.99, 5.2, 22.83], [2.55, 0.2, 22.75], [2.47, 5.23, 22.71], [0.04, 0.21, 22.74], [1.98, 7.86, 23.46], [0.6, 2.97, 23.59], [3.62, 3.86, 23.94], [3.86, 8.7, 23.91], [1.28, 6.18, 24.25], [1.38, 1.21, 24.16], [3.18, 2.06, 24.75], [4.57, 7.07, 24.71], [2.45, 4.88, 25.18], [4.99, 0.03, 25.13], [1.15, 0.86, 40.59], [3.67, 9.55, 40.59], [3.68, 2.02, 39.99], [1.15, 8.38, 40.0], [3.68, 7.5, 38.96], [1.15, 2.9, 38.96], [2.41, 0.2, 38.26], [4.94, 0.21, 38.26], [2.41, 5.2, 38.58], [4.93, 5.2, 38.58], [3.67, 2.99, 37.67], [1.15, 7.41, 37.67], [3.67, 8.49, 36.69], [1.16, 1.9, 36.7], [3.67, 5.9, 36.28], [1.16, 4.49, 36.29], [1.15, 9.38, 35.73], [3.67, 1.01, 35.73], [1.15, 6.85, 35.22], [3.67, 3.53, 35.22], [1.16, 2.43, 34.32], [3.67, 7.96, 34.32], [4.93, 5.19, 33.63], [2.41, 5.2, 33.63], [4.93, 0.21, 33.63], [2.41, 0.21, 33.63], [1.15, 7.96, 32.94], [3.67, 2.43, 32.94], [1.16, 3.53, 32.06], [3.67, 6.86, 32.06], [1.15, 1.01, 31.54], [3.69, 9.38, 31.52], [3.69, 4.49, 31.02], [1.14, 5.89, 31.02], [3.69, 1.91, 30.56], [1.17, 8.49, 30.54], [3.69, 7.36, 29.64], [1.14, 3.0, 29.61], [2.42, 0.25, 29.03], [4.94, 0.23, 28.99], [2.4, 5.18, 28.71], [4.92, 5.18, 28.67], [3.65, 2.9, 28.32], [1.15, 7.46, 28.31], [3.65, 8.45, 27.42], [1.08, 2.0, 27.33], [1.24, 9.45, 26.66], [3.54, 0.88, 26.46]], "largest_force_eV_per_A": 0.071}, "notes_on_the_results": {"warnings": ["HfO₂'s bare levels, and so the dipole, are those of its partly filled plane, and may be far from a real surface's. So may the line-up, where the crystals hardly bond."]}, "run_times": ["structure search with the learned potential PET-MAD and D3 (132 atoms): 353 s on 16 vCPUs (AMD EPYC).", "r²SCAN+rVV10 potentials and edges of a bulk crystal in our DFT code (24 atoms): 12 s on 16 vCPUs (Intel Xeon).", "HSE06 band edges of a bulk crystal in our DFT code (24 atoms): 25 s on 60 vCPUs (AMD EPYC).", "r²SCAN+rVV10 relaxation of a slab in our DFT code, 3 runs (48 to 132 atoms): 121 to 797 s each on 16 vCPUs (Intel Xeon).", "r²SCAN+rVV10 single point of a slab in our DFT code, 3 runs (48 to 132 atoms): 49 to 517 s each on 16 vCPUs (AMD EPYC, Intel Xeon)."]}